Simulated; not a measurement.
{"formula": "Bi4Ir2O11", "space_group": "P-1", "property": "orbital make-up of the electronic states", "method": {"name": "r²SCAN, with Löwdin's projections of the states", "program": "our DFT code", "known_error": "In our tests on 61 crystals, our DFT code and VASP agreed within 0.05 eV on a centre and 1 point on a share nine times in ten, but another choice of orbitals often changes a share by 10 to 60% of itself, and typically moves a centre by 0.1 eV, or by 0.3 for an early metal's d and 0.7 for a metal's p."}, "notes": ["Our DFT code projects the states on free atoms' orbitals, made orthogonal by Löwdin's method, and our own script averages over energy, so counts and shares are approximate.", "A shell's centre is the mean energy of the middle 80% of its filled states, over all its element's atoms, and its marks are the means around their 10% and 90% points. Its count includes its share of the bonds, so a formally empty shell has one too.", "What a shell has below the lowest energy that is counted, as in the 2s bands of N, O and F, is left out, so its count can be short.", "Energies are from the valence-band top, and states are counted down to −12 eV, or −17 for Bi 6s. A shell may have gaps between its marks, so its centre is a mean and needn't be a level. Weight in a distant band can pull a mark far out, and the centre too.", "The shares of the highest filled and the lowest empty state are means over any states that are degenerate with them. Those within 0.3 eV can differ, since a flatter band nearby can outweigh that state.", "The rest of the states lies in shells that aren't named, such as most elements' outer s, or in no orbital, as between the atoms. Most metals' empty p shells aren't projected on, so their neighbours' counts and shares take in part of that weight.", "These states are calculated without spin–orbit coupling, which would split Bi 6p and Ir 5d, and could mix or swap the make-up of the band edges.", "The remaining notes are on the crystal's structure and ground state.", "The magnetic orders were compared without spin–orbit coupling, which is strong on Ir, and can change which is lowest.", "r²SCAN can choose the wrong magnetic order, or give one to a crystal that really has none."], "caution": "The crystal's structure or ground state is in some doubt; see the notes after the results.", "structure": {"cell": {"a": 6.568, "b": 7.546, "c": 9.722, "alpha": 79.07, "beta": 88.2, "gamma": 89.99}, "sites": [["Bi", "2i", 0.0145, 0.0482, 0.3258], ["Bi", "2i", 0.1065, 0.5465, 0.3328], ["Bi", "2i", 0.2476, 0.3691, 0.0233], ["Bi", "2i", 0.2502, 0.8706, 0.0231], ["Ir", "2i", 0.4339, 0.2021, 0.69], ["Ir", "2i", 0.4365, 0.6993, 0.6923], ["O", "2i", 0.0398, 0.1009, 0.102], ["O", "2i", 0.0806, 0.6009, 0.1091], ["O", "2i", 0.1387, 0.2386, 0.6663], ["O", "2i", 0.1416, 0.6697, 0.6749], ["O", "2i", 0.267, 0.2801, 0.2622], ["O", "2i", 0.269, 0.8413, 0.2668], ["O", "2i", 0.3393, 0.9492, 0.6969], ["O", "2i", 0.3931, 0.1551, 0.889], ["O", "2i", 0.4045, 0.6505, 0.8951], ["O", "2i", 0.4738, 0.5533, 0.2913], ["O", "2i", 0.5003, 0.7521, 0.5014]], "relaxed_in": "r²SCAN", "starting_structure": "a guess, made by putting other elements into another crystal's structure, and relaxing or resizing it with learned potentials"}, "values": {"filled_shells": {"Bi 6s": {"electrons_per_atom": 1.8, "centre_eV": -9.36, "lower_mark_eV": -11.3, "upper_mark_eV": -2.0}, "Bi 6p": {"electrons_per_atom": 1.3, "centre_eV": -4.81, "lower_mark_eV": -7.0, "upper_mark_eV": -1.9}, "Ir 5d": {"electrons_per_atom": 6.4, "centre_eV": -4.53, "lower_mark_eV": -7.9, "upper_mark_eV": -0.8}, "O 2p": {"electrons_per_atom": 4.9, "centre_eV": -4.15, "lower_mark_eV": -7.6, "upper_mark_eV": -1.7}}, "shares_within_0.3_eV_of_the_valence_band_top_percent": {"O 2p": 47, "Ir 5d": 36, "Bi 6s": 7, "Bi 6p": 6, "the rest": 3}, "shares_within_0.3_eV_of_the_conduction_band_bottom_percent": {"Ir 5d": 50, "O 2p": 43, "Bi 6p": 4, "Bi 6s": 2, "the rest": 2}, "shares_of_the_highest_filled_state_percent": {"O 2p": 47, "Ir 5d": 37, "Bi 6s": 7, "Bi 6p": 6, "the rest": 3}, "shares_of_the_lowest_empty_state_percent": {"Ir 5d": 52, "O 2p": 41, "Bi 6p": 4, "Bi 6s": 1, "the rest": 2}}, "ground_state": {"method": "r²SCAN", "program": "our DFT code", "energy_above_hull_meV_per_atom": 17, "magnetic_order": "antiferromagnetic", "kind_of_order_is_decided_in_this_method": false}, "notes_on_the_results": {"notes": ["The remaining notes are on the crystal's structure and ground state.", "The magnetic order is undecided, since the lowest states are too close to rank with confidence.", "Without a U, the gap in r²SCAN of a compound with moments on an open d shell can be several times too narrow.", "Spin–orbit coupling takes the ground state's largest spin moment from 0.41 to 0.27 μB."]}, "run_times": {"this_property": ["Our DFT code, r²SCAN single point with density of states (68 atoms, 80 k-points, 240-point k-mesh for the density of states, spin-polarised): 36 min on 16 vCPUs (AMD EPYC)."]}}